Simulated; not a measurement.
{"material": "amorphous Si₅₆Y₄₄ oxynitride with 27% N", "family": "silicate, aluminate and oxynitride glasses", "design": {"Al": 0, "Mg": 0, "Sr": 0, "La": 0, "Y": 44, "Sc": 0, "Ta": 0, "Ti": 0, "nitrogen": 27}, "nominal_atomic_percent": {"Si": 21.8, "Y": 17.13, "O": 44.58, "N": 16.49}, "method": "One small cell of this glass, which a learned potential quenched from the melt. r²SCAN in the DFT code relaxed the atoms without spin, in a cell whose volume the potential had set, and HSE06 was run on the result. A gap lies between a cell's highest filled and lowest empty levels at Γ, so tail and defect states count. The formation energy is from the elements' crystals and O₂ and N₂ molecules, with no correction. The quench is many orders of magnitude faster than any real melt's, and the glass has no hydrogen or pores, so a deposited film may be denser or lighter. This composition may crystallise, unmix or lose nitrogen when it is really melted.", "check_against_measurements": "None of these values has been checked against measurements.", "atoms_in_the_cell": {"N": 13, "O": 36, "Si": 18, "Y": 13}, "shows_crystalline_order": false, "formation_energy_ev_per_atom": -2.769, "r2scan_gap_ev": 3.976, "hse06_gap_ev": 4.9, "relaxation": {"converged": true, "steps": 7, "energy_change_ev": -0.104, "largest_force_left_ev_per_angstrom": 0.058}, "structure_from_the_learned_potential": {"cubic_cell_side_angstrom": 10.143, "positions_angstrom": {"N": [[9.888, 7.473, 1.507], [10.12, 4.334, 6.805], [4.314, 1.886, 7.31], [0.187, 5.517, 9.599], [4.829, 3.704, 5.293], [3.453, 1.122, 4.732], [7.992, 5.168, 0.995], [3.078, 4.111, 2.925], [5.939, 4.224, 2.931], [4.473, 8.873, 3.51], [2.464, 5.128, 7.766], [5.465, 9.251, 7.265], [5.226, 5.579, 0.054]], "O": [[0.565, 9.837, 0.414], [3.244, 0.653, 2.042], [0.865, 9.096, 5.788], [0.837, 2.568, 3.233], [6.951, 7.7, 0.174], [3.537, 7.689, 5.85], [1.597, 2.541, 8.262], [1.29, 7.529, 8.077], [2.663, 0.284, 8.846], [4.575, 6.191, 4.01], [2.219, 3.006, 5.917], [8.147, 2.803, 2.503], [5.601, 1.083, 2.939], [4.256, 7.145, 8.369], [8.591, 0.793, 4.483], [6.764, 3.324, 8.355], [7.427, 5.892, 8.588], [6.288, 0.85, 9.018], [0.843, 4.931, 4.449], [9.031, 8.804, 9.119], [5.92, 6.75, 6.468], [7.289, 7.78, 3.392], [8.166, 4.238, 4.9], [2.174, 7.412, 3.691], [0.653, 9.95, 3.072], [3.787, 2.797, 9.645], [4.302, 8.221, 0.807], [8.243, 8.997, 6.186], [8.622, 2.166, 9.823], [8.354, 9.744, 1.527], [9.628, 1.074, 6.883], [9.235, 6.532, 5.267], [2.569, 6.568, 0.063], [6.89, 1.221, 6.415], [0.455, 4.776, 1.966], [6.329, 2.87, 0.706]], "Si": [[9.774, 5.828, 1.021], [4.465, 4.525, 3.797], [3.065, 1.799, 8.581], [9.582, 4.895, 5.33], [4.174, 6.911, 10.02], [3.78, 2.425, 5.721], [4.152, 0.375, 3.425], [9.371, 8.814, 0.583], [4.747, 7.815, 6.957], [6.853, 6.08, 0.001], [1.592, 6.135, 8.92], [5.631, 0.723, 7.471], [1.394, 4.103, 3.12], [3.704, 7.591, 4.173], [8.37, 0.458, 6.081], [7.156, 3.875, 1.808], [1.541, 3.822, 7.202], [7.032, 2.209, 9.505]], "Y": [[1.349, 7.003, 5.937], [2.122, 8.773, 1.739], [6.887, 2.447, 4.339], [4.858, 4.536, 8.102], [9.719, 1.415, 1.761], [1.111, 0.995, 4.858], [4.219, 2.637, 1.57], [8.882, 4.179, 8.628], [0.724, 9.704, 8.131], [6.867, 6.095, 4.577], [9.247, 8.581, 3.898], [7.382, 8.032, 7.964], [6.209, 8.932, 1.905]]}}, "structure_relaxed_by_dft": {"cubic_cell_side_angstrom": 10.143, "positions_angstrom": {"N": [[9.88, 7.451, 1.534], [10.141, 4.362, 6.792], [4.301, 1.915, 7.307], [0.182, 5.514, 9.588], [4.846, 3.687, 5.246], [3.429, 1.098, 4.759], [7.999, 5.153, 0.971], [3.086, 4.11, 2.907], [5.949, 4.204, 2.917], [4.438, 8.868, 3.474], [2.482, 5.112, 7.788], [5.428, 9.279, 7.276], [5.222, 5.577, 0.047]], "O": [[0.58, 9.818, 0.445], [3.272, 0.671, 2.049], [0.833, 9.09, 5.791], [0.871, 2.546, 3.191], [6.941, 7.683, 0.216], [3.536, 7.687, 5.85], [1.592, 2.53, 8.206], [1.273, 7.516, 8.071], [2.649, 0.278, 8.829], [4.593, 6.19, 4.017], [2.239, 3.05, 5.881], [8.166, 2.81, 2.508], [5.597, 1.08, 2.988], [4.281, 7.136, 8.362], [8.588, 0.768, 4.495], [6.757, 3.343, 8.379], [7.425, 5.918, 8.591], [6.305, 0.86, 9.005], [0.841, 4.899, 4.427], [9.028, 8.802, 9.165], [5.934, 6.806, 6.47], [7.271, 7.777, 3.396], [8.163, 4.255, 4.921], [2.175, 7.391, 3.7], [0.661, 9.955, 3.083], [3.731, 2.798, 9.644], [4.308, 8.217, 0.803], [8.226, 9.003, 6.251], [8.637, 2.182, 9.816], [8.369, 9.722, 1.571], [9.61, 1.067, 6.891], [9.255, 6.539, 5.22], [2.57, 6.582, 0.049], [6.876, 1.229, 6.406], [0.461, 4.757, 1.943], [6.347, 2.82, 0.723]], "Si": [[9.773, 5.817, 1.016], [4.471, 4.528, 3.768], [3.044, 1.79, 8.567], [9.592, 4.901, 5.31], [4.174, 6.915, 10.015], [3.785, 2.433, 5.699], [4.151, 0.377, 3.448], [9.389, 8.801, 0.62], [4.738, 7.834, 6.959], [6.853, 6.073, 0.002], [1.598, 6.128, 8.916], [5.617, 0.752, 7.465], [1.399, 4.09, 3.097], [3.703, 7.583, 4.175], [8.357, 0.451, 6.087], [7.171, 3.865, 1.789], [1.558, 3.834, 7.176], [7.051, 2.216, 9.501]], "Y": [[1.346, 7.033, 5.937], [2.167, 8.788, 1.749], [6.882, 2.458, 4.328], [4.831, 4.514, 8.138], [9.727, 1.404, 1.764], [1.103, 0.998, 4.865], [4.228, 2.633, 1.557], [8.877, 4.192, 8.605], [0.686, 9.696, 8.137], [6.872, 6.12, 4.609], [9.257, 8.569, 3.867], [7.352, 8.071, 8.024], [6.199, 8.926, 1.914]]}}, "run_times": ["a learned potential's quench at 7 K/ps in LAMMPS, 4 melts to a run, 4 runs (398 to 401 atoms): 3,774 to 4,064 s each on 4 vCPUs (AMD EPYC).", "a learned potential's quench of 6 small cells in LAMMPS (77 atoms): 192 s on 4 vCPUs (AMD EPYC).", "r²SCAN relaxation, 6 runs (77 to 82 atoms): 32 to 206 s each on 16 vCPUs (Intel Xeon).", "r²SCAN single point, 6 runs (77 to 82 atoms): 10 to 16 s each on 16 vCPUs (Intel Xeon).", "HSE06 single point, 6 runs (77 to 82 atoms): 18 to 51 s each on 16 vCPUs (Intel Xeon)."]}